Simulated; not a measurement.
{"series": "Ni clusters on bare TiC(100)", "what_changes": "the number of atoms", "about": "These values are gathered from the members' own records, and the series may have further members that aren't given here. A pair of members is compared in the methods that have both. The methods disagree on it if two put it in opposite orders, each by more than any stated margin, and it's otherwise too close to tell if one is within that margin. Signs are counted likewise. A percentage is null where the mean size is within the margin. Agreement between methods doesn't show that they're right.", "quantities": [{"quantity": "binding of the last atom, against a lone adatom, in eV", "methods_and_checks": ["Slab DFT in our DFT code, on the lowest flat and heaped clusters that a search with learned potentials and DFT found. Each semilocal method relaxed those, and any hybrid's or VASP's values are single points. A positive binding is a gain. One that breaks or much stretches a bond of the slab counts as reacted, and is used only where no other was found, or where most clusters react. A cluster is heaped if an atom sits on top of others, or stands over 1.2 Å above one and clearly further from the slab, so an upright one counts. Any other is called flat, and can be tilted, puckered or even three-dimensional. Either may be a saddle. This method missed our own marks against measurements. In r²SCAN+rVV10, dimers' binding on metals had a median error of 47% (0.09 eV; always guessing the measured median gives 34%), too strong in 6 of 14, with the right sign in 10 of 11 changes over 0.1 eV. Lone atoms' binding, nearly all on metals, had a median error of 26% (0.53 eV; always guessing the measured median gives 15%), too strong in 21 of 26, with the right sign in 48 of 62 changes over 0.1 eV. Whether the flat cluster of six is the lower gave the observed wetting in 50 of 59 pairs, and wrongly said 'wets' in 9 and 'does not wet' in 0, while guessing that metals alone are wetted gets 50. No nitride, silica or passivated face was among these. The search can miss a form's lowest cluster, and the slab, its mesh or a sheet's cell can be too small. A search of twice the effort from another seed, on 25 random pairs whose surface mostly stays intact, ended over 0.1 eV lower for 8 of 129 structures and as much higher for 1 (by at most 1.2 eV, or 11% of that one's binding against free atoms). It found 6 forms that the first hadn't, and missed 3. With a denser mesh (and a metal one layer thicker) or a wider sheet, the binding per atom of 12 clusters of four against free atoms moved by at most 0.09 eV (2%). Heaped less flat moved by at most 0.11 eV (10% of its mean size), but for one case whose new search missed the lowest heap, by 2.0 eV."], "members": [{"member": "2 atoms", "r²SCAN+rVV10": 0.62, "RPBE": 0.64}, {"member": "3 atoms", "r²SCAN+rVV10": 0.76, "RPBE": 0.59}, {"member": "4 atoms", "r²SCAN+rVV10": 1.39, "RPBE": 1.17}, {"member": "5 atoms", "note": "Its own record lists doubts.", "r²SCAN+rVV10": 0.81, "RPBE": 0.96}, {"member": "6 atoms", "note": "Its own record lists doubts.", "r²SCAN+rVV10": 0.85, "RPBE": 0.51}], "agreement": {"margin": 0.05, "RPBE against r²SCAN+rVV10": {"on_each_member's_sign": {"agree": 5, "disagree": 0}, "on_each_pair's_order": {"agree": 5, "disagree": 2, "too_close_to_tell": 3}, "mean_difference": -0.112, "mean_absolute_difference_as_percent_of_the_mean_size": 20.3, "mean_absolute_difference_in_changes_between_members_as_percent_of_their_mean_size": 74.8}}}, {"quantity": "energy per atom over the bulk metal, in eV", "methods_and_checks": ["Slab DFT in our DFT code, on the lowest flat and heaped clusters that a search with learned potentials and DFT found. Each semilocal method relaxed those, and any hybrid's or VASP's values are single points. A positive binding is a gain. One that breaks or much stretches a bond of the slab counts as reacted, and is used only where no other was found, or where most clusters react. A cluster is heaped if an atom sits on top of others, or stands over 1.2 Å above one and clearly further from the slab, so an upright one counts. Any other is called flat, and can be tilted, puckered or even three-dimensional. Either may be a saddle. This method missed our own marks against measurements. In r²SCAN+rVV10, dimers' binding on metals had a median error of 47% (0.09 eV; always guessing the measured median gives 34%), too strong in 6 of 14, with the right sign in 10 of 11 changes over 0.1 eV. Lone atoms' binding, nearly all on metals, had a median error of 26% (0.53 eV; always guessing the measured median gives 15%), too strong in 21 of 26, with the right sign in 48 of 62 changes over 0.1 eV. Whether the flat cluster of six is the lower gave the observed wetting in 50 of 59 pairs, and wrongly said 'wets' in 9 and 'does not wet' in 0, while guessing that metals alone are wetted gets 50. No nitride, silica or passivated face was among these. The search can miss a form's lowest cluster, and the slab, its mesh or a sheet's cell can be too small. A search of twice the effort from another seed, on 25 random pairs whose surface mostly stays intact, ended over 0.1 eV lower for 8 of 129 structures and as much higher for 1 (by at most 1.2 eV, or 11% of that one's binding against free atoms). It found 6 forms that the first hadn't, and missed 3. With a denser mesh (and a metal one layer thicker) or a wider sheet, the binding per atom of 12 clusters of four against free atoms moved by at most 0.09 eV (2%). Heaped less flat moved by at most 0.11 eV (10% of its mean size), but for one case whose new search missed the lowest heap, by 2.0 eV."], "members": [{"member": "2 atoms", "r²SCAN+rVV10": 1.28, "RPBE": 0.99}, {"member": "3 atoms", "r²SCAN+rVV10": 1.13, "RPBE": 0.9}, {"member": "4 atoms", "r²SCAN+rVV10": 0.9, "RPBE": 0.71}, {"member": "5 atoms", "note": "Its own record lists doubts.", "r²SCAN+rVV10": 0.87, "RPBE": 0.63}, {"member": "6 atoms", "note": "Its own record lists doubts.", "r²SCAN+rVV10": 0.85, "RPBE": 0.66}], "agreement": {"margin": 0.04, "RPBE against r²SCAN+rVV10": {"on_each_member's_sign": {"agree": 5, "disagree": 0}, "on_each_pair's_order": {"agree": 8, "disagree": 0, "too_close_to_tell": 2}, "mean_difference": -0.228, "mean_absolute_difference_as_percent_of_the_mean_size": 22.7, "mean_absolute_difference_in_changes_between_members_as_percent_of_their_mean_size": 22.3}}}, {"quantity": "heaped less flat, for the whole cluster (positive if flat is lower), in eV", "methods_and_checks": ["Slab DFT in our DFT code, on the lowest flat and heaped clusters that a search with learned potentials and DFT found. Each semilocal method relaxed those, and any hybrid's or VASP's values are single points. A positive binding is a gain. One that breaks or much stretches a bond of the slab counts as reacted, and is used only where no other was found, or where most clusters react. A cluster is heaped if an atom sits on top of others, or stands over 1.2 Å above one and clearly further from the slab, so an upright one counts. Any other is called flat, and can be tilted, puckered or even three-dimensional. Either may be a saddle. This method missed our own marks against measurements. In r²SCAN+rVV10, dimers' binding on metals had a median error of 47% (0.09 eV; always guessing the measured median gives 34%), too strong in 6 of 14, with the right sign in 10 of 11 changes over 0.1 eV. Lone atoms' binding, nearly all on metals, had a median error of 26% (0.53 eV; always guessing the measured median gives 15%), too strong in 21 of 26, with the right sign in 48 of 62 changes over 0.1 eV. Whether the flat cluster of six is the lower gave the observed wetting in 50 of 59 pairs, and wrongly said 'wets' in 9 and 'does not wet' in 0, while guessing that metals alone are wetted gets 50. No nitride, silica or passivated face was among these. The search can miss a form's lowest cluster, and the slab, its mesh or a sheet's cell can be too small. A search of twice the effort from another seed, on 25 random pairs whose surface mostly stays intact, ended over 0.1 eV lower for 8 of 129 structures and as much higher for 1 (by at most 1.2 eV, or 11% of that one's binding against free atoms). It found 6 forms that the first hadn't, and missed 3. With a denser mesh (and a metal one layer thicker) or a wider sheet, the binding per atom of 12 clusters of four against free atoms moved by at most 0.09 eV (2%). Heaped less flat moved by at most 0.11 eV (10% of its mean size), but for one case whose new search missed the lowest heap, by 2.0 eV."], "members": [{"member": "3 atoms", "r²SCAN+rVV10": 1.5, "RPBE": 1.29}, {"member": "4 atoms", "r²SCAN+rVV10": 1.17, "RPBE": 0.88}, {"member": "5 atoms", "note": "Its own record lists doubts.", "r²SCAN+rVV10": -0.28, "RPBE": -0.4}, {"member": "6 atoms", "note": "Its own record lists doubts.", "r²SCAN+rVV10": 0.31, "RPBE": -0.02}], "agreement": {"margin": 0.05, "RPBE against r²SCAN+rVV10": {"on_each_member's_sign": {"agree": 3, "disagree": 0, "too_close_to_tell": 1}, "on_each_pair's_order": {"agree": 6, "disagree": 0}, "mean_difference": -0.237, "mean_absolute_difference_as_percent_of_the_mean_size": 29.1, "mean_absolute_difference_in_changes_between_members_as_percent_of_their_mean_size": 11.5}}}]}